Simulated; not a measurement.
{"formula": "Ba3YInS6", "space_group": "R-3c", "property": "band gap", "method": {"name": "HSE06, without phonons or spin–orbit coupling, but for the values that name the coupling", "program": "dft", "known_error": "In our tests on 150 semiconductors to which it gave 1 to 4 eV, HSE06 missed the measured gap by 0.3 eV on average, and was up to about 1 eV too narrow in ionic ones."}, "notes": ["Coordinates of k are in the reciprocal axes of the conventional cell."], "structure": {"cell": {"a": 12.099, "c": 13.781}, "sites": [["Ba", "18e", 0.3812, 0, 0.25], ["Y", "6a", 0, 0, 0.25], ["In", "6b", 0, 0, 0], ["S", "36f", 0.0277, 0.1836, 0.3826]], "relaxed_in": "r²SCAN+rVV10", "starting_structure": "a guess, made by putting other elements into another crystal's structure, and relaxing or resizing it with learned potentials"}, "values": {"band_gap_eV": 3.46, "gap_type": "indirect", "valence_top_at": "zone-boundary point k = (0.5, 0.5, 0)", "conduction_bottom_at": "Γ", "least_direct_gap_eV": 3.63, "least_direct_gap_at": "zone-boundary point k = (0.5, 0.5, 0)", "band_gap_with_spin_orbit_eV": 3.46}, "ground_state": {"method": "r²SCAN+rVV10", "program": "dft", "energy_above_hull_meV_per_atom": 0, "band_gap_eV": 2.91, "magnetic_order": "none"}, "notes_on_the_results": {"notes": ["Spin–orbit coupling doesn't change the gap in r²SCAN on this structure, and so is taken not to change HSE06's."]}, "run_times": {"this_property": ["HSE06 single point with band energies (22 atoms, 3×3×3 k-mesh, bands at 3 k-points): 41 s on 16 vCPUs (AMD EPYC).", "r²SCAN single point, 2 runs (22 atoms): 16 s (3×3×3 k-mesh) and 26 s (80 k-points) on 4 vCPUs (AMD EPYC).", "r²SCAN single point with band energies (22 atoms, 3×3×3 k-mesh, bands at 27 k-points): 17 s on 16 vCPUs (AMD EPYC).", "r²SCAN single point with band energies (22 atoms, 3×3×3 k-mesh, bands at 9 k-points): 17 s on 4 vCPUs (AMD EPYC).", "r²SCAN+SOC single point with band energies (22 atoms, 3×3×3 k-mesh, with a search for the band edges over many further k-points): 25 s on 16 vCPUs (AMD EPYC).", "Together these used 26 vCPU-minutes.", "Of these, the runs added for a study of the band edges with spin–orbit coupling (methods run: r²SCAN, r²SCAN+SOC) used 15 vCPU-minutes.", "A calculation may also rest on runs that weren't added for it."]}}